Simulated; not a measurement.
{"material": "P-3m1 ThCu₂P₂(0001) on P2₁/c La₂Si₂O₇(001)", "family": "junctions of semiconductors and insulators", "design": {"substrate": "La2Si2O7", "film": "ThCu2P2", "fit": 1}, "method": "One abrupt interface between two stoichiometric slabs in vacuum, at 0 K, with the film strained to the substrate. Indices are on the axes of each space group's standard setting. Each crystal was relaxed beforehand in r²SCAN+rVV10 in VASP. The learned potential PET-MAD ranked its faces and endings, and with D3 chose the arrangement, and but for magnetic metals and some other magnets set the film's thinning and inner displacements and each slab's far face, which DFT holds as they are. r²SCAN+rVV10 in our DFT code (PAW, 480 eV, dipole correction) relaxed up to 6 Å on each side of the interface, and the same atoms of each slab alone, for up to three pairs of endings. The values are those of the pair with the highest work of separation less the cost of its two cuts, which is the potential's less what the bare slabs gain in DFT. Band edges are those of the unstrained bulk crystals in HSE06, plus any spin–orbit shift from r²SCAN in VASP, lined up by the atoms' potentials in each slab's middle, and followed to the interface along any field there.", "check_against_measurements": {"summary": "The valence offsets were compared with published measurements on 103 pairs, whatever face was measured, and the conduction offsets on 40, many of them derived from measured gaps. They were 0.91 and 0.93 eV off (root mean square). Half of the valence offsets were within 0.38 eV, but 19 missed by over 1 eV, and the worst by 3.9 eV. Sorted afterwards, those with a face that is said to be made neutral by a partly filled plane, or with a warning of a field, did no better than predicting no change, and those with a gap of over 6 eV were about 1.2 eV off. The work and the dipole are unchecked. About a fifth of the library was added after this comparison: most of its magnets, ordered alloys and semimetals, every crystal of over 24 atoms, and those with Pr, Nd or a noble gas.", "properties": {"valence offset": {"bar": "missed, with a mean error in a change of 0.92 eV, against a bar of 0.35 and 1.76 for predicting no change", "least_change_taken_as_resolved": "0.95 eV"}, "conduction offset": {"bar": "missed, with a mean error in a change of 0.70 eV, against a bar of 0.35 and 1.42 for predicting no change", "least_change_taken_as_resolved": "0.95 eV"}}}, "warnings": ["Only those faces of La₂Si₂O₇ that have small cells were tried, so it may have one of lower energy.", "Nothing tests how far the two crystals would react in time, or whether this interface could be grown. Other faces, endings or oxygen contents can give very different values."], "caution": "Some of these results are doubtful; see the notes after them.", "substrate": {"formula": "La2Si2O7", "space_group": "P2_1/c", "lattice_lengths_A": [5.424, 8.746, 14.177], "face": "(001)", "cells_in_the_ending": 1, "outer_planes_before_relaxing": "LaO₂, SiO at 0.9 Å, LaO₂ at 2.1 Å, O₂ at 2.4 Å", "on_the_relaxed_bare_face": "each element's outermost atom lies at a depth of 0.0 Å for O, 0.4 Å for La and 0.7 Å for Si", "hse06_gap_eV": 6.95, "r2scan_rvv10_gap_without_spin_orbit_coupling_eV": 5.57, "spin_orbit_coupling_included": true, "bare_ionisation_energy_eV": 8.19, "bare_electron_affinity_eV": 1.24}, "film": {"formula": "ThCu2P2", "space_group": "P-3m1", "lattice_lengths_A": [3.998, 3.998, 6.475], "face": "(0001)", "cells_in_the_ending": 1, "outer_planes_before_relaxing": "Cu, P at 0.6 Å, Th at 2.4 Å", "on_the_relaxed_bare_face": "each element's outermost atom lies at a depth of 0.0 Å for Cu, 0.3 Å for P and 2.1 Å for Th", "note": "The lattice lengths are the unstrained crystal's, and the bare levels the strained film's.", "hse06_gap_eV": 0.35, "r2scan_rvv10_gap_without_spin_orbit_coupling_eV": 0.2, "spin_orbit_coupling_included": true, "bare_ionisation_energy_eV": 4.83, "bare_electron_affinity_eV": 4.48}, "fit": "7 cells of ThCu₂P₂(0001) on 2 of La₂Si₂O₇(001), with [1-540] along [110], in 94.9 Å² and 272 atoms; the film is strained by +2.6% and −4.5% in the plane and +1.0% along its normal", "values": {"valence_offset_eV": 3.35, "conduction_offset_eV": -3.25, "work_of_separation_J_per_m2": 0.73, "shortest_distance_across_A": 2.01, "interface_dipole_eV": -0.01, "alignment": "straddling (type I), with the lower conduction edge in ThCu₂P₂ and the higher valence edge in ThCu₂P₂"}, "standard_errors": {}, "definitions": {"valence_offset_eV": "The film's valence edge less the substrate's.", "conduction_offset_eV": "The film's conduction edge less the substrate's.", "work_of_separation_J_per_m2": "The energy to part the interface into two relaxed slabs, with the film still strained.", "shortest_distance_across_A": "The shortest distance between an atom of the substrate and one of the film.", "interface_dipole_eV": "How far joining raises the film's levels against the substrate's, from where a common vacuum level puts them."}, "search": ["the learned potential PET-MAD, with D3's dispersion, relaxed 64 placings of 2 pairs of endings, and has a work of separation of 0.84 J/m² for this one", "La₂Si₂O₇ ends, before relaxing and in one cell of its face, in LaO₂, SiO at 0.9 Å, LaO₂ at 2.1 Å, O₂ at 2.4 Å", "ThCu₂P₂ ends, before relaxing and in one cell of its face, in Cu, P at 0.6 Å, Th at 2.4 Å"], "other_endings": ["in the same DFT with La₂Si₂O₇ ending in LaO, O at 0.4 Å, SiO at 1.2 Å, LaO₂ at 2.4 Å, which ranks 0.18 J/m² behind: valence offset +2.63 eV, conduction offset −3.97 eV, dipole +0.96 eV and work of separation 0.65 J/m², with a bare ionisation energy of 6.51 eV for La₂Si₂O₇ and Cu–O nearest across (its joined cell's furthest atom, of La, moved 0.72 Å)"], "bonding": "shortest distance across 2.01 Å (Cu–O, the film's atom first); contacts within 1.17 times their covalent radii and 0.7 Å of both atoms' shortest: Cu–O 4.2 per nm² at 2.01–2.12 Å, Cu–La 3.2 per nm² at 3.15–3.67 Å, P–La 3.2 per nm² at 3.17–3.44 Å", "structure": {"cell_A": [[5.424, 8.746, 0.0], [-5.424, 8.746, 0.0], [0.0, 0.0, 60.48]], "symbols": "O O La Si O O La O O O Si Si O O O La O O Si La O O O O La Si O O La O O O Si Si O O O La O O Si La O O O O La Si O O La O O O Si Si O O O La O O Si La O O O O La Si O O La O O O Si Si O O O La O O Si La O O O O La Si O O La O O O Si Si O O O La O O Si La O O O O La Si O O La O O O Si Si O O O La O O Si La O O Cu P Th P Cu Cu P Th P Cu Cu P Th P Cu Cu P Th P Cu Cu P Th P Cu Cu P Th P Cu Cu P Th P Cu Cu P Th P Cu Cu P Th P Cu Cu P Th P Cu Cu P Th P Cu Cu P Th P Cu Cu P Th P Cu Cu P Th P Cu Cu P Th P Cu Cu P Th P Cu Cu P Th P Cu Cu P Th P Cu Cu P Th P Cu Cu P Th P Cu Cu P Th P Cu Cu P Th P Cu Cu P Th P Cu Cu P Th P Cu Cu P Th P Cu Cu P Th P Cu Cu P Th P Cu Cu P Th P Cu", "substrate_atoms": 132, "positions_from_the_learned_potential_A": [[0.54, 3.92, 8.24], [-1.93, 12.0, 7.61], [-3.74, 10.9, 8.15], [-1.02, 12.96, 8.56], [-1.37, 14.52, 8.59], [1.25, 6.98, 9.76], [4.32, 7.54, 9.85], [0.1, 1.23, 9.83], [-1.27, 12.36, 10.1], [-2.48, 9.98, 10.06], [-1.14, 10.81, 10.53], [1.47, 6.64, 11.31], [2.85, 7.35, 11.81], [1.41, 5.08, 11.78], [0.22, 7.45, 12.03], [-3.96, 9.67, 12.07], [-0.9, 10.66, 12.11], [-3.46, 11.62, 13.2], [1.58, 4.43, 13.27], [4.2, 7.08, 13.95], [2.81, 5.11, 14.08], [0.22, 4.67, 14.15], [-2.7, 9.04, 14.24], [0.14, 0.74, 14.31], [-1.26, 11.45, 14.44], [-4.05, 8.81, 15.13], [0.98, 7.25, 15.19], [3.78, 6.43, 16.25], [1.49, 5.32, 16.31], [-2.65, 11.84, 16.44], [-3.88, 9.43, 16.62], [0.18, 3.02, 16.7], [-3.88, 10.97, 17.12], [-1.36, 15.27, 17.84], [0.01, 5.73, 18.26], [4.07, 8.06, 18.34], [2.84, 5.65, 18.52], [-1.31, 12.17, 18.65], [-3.59, 11.06, 18.71], [-0.79, 10.25, 19.77], [4.24, 8.68, 19.84], [1.44, 6.04, 20.52], [0.05, 8.01, 20.65], [2.88, 8.45, 20.72], [-0.03, 12.82, 20.81], [-2.62, 12.38, 20.88], [-4.01, 10.42, 21.01], [-1.38, 13.02, 21.73], [-1.73, 14.59, 21.85], [0.96, 6.52, 22.83], [4.18, 7.9, 22.83], [0.01, 1.41, 22.96], [-1.17, 12.33, 23.2], [-2.62, 10.11, 23.17], [-1.21, 10.78, 23.68], [1.32, 6.44, 24.4], [2.73, 7.21, 24.74], [1.31, 4.9, 24.97], [0.14, 7.38, 25.1], [-4.04, 10.1, 25.21], [-1.05, 10.41, 25.24], [1.66, 3.03, 26.84], [1.22, 4.56, 26.6], [-1.11, 15.1, 26.52], [2.31, 5.63, 27.19], [-0.26, 4.96, 27.1], [0.54, 12.67, 8.24], [-1.93, 3.25, 7.61], [1.68, 10.9, 8.15], [-1.02, 4.22, 8.56], [-1.37, 5.78, 8.59], [-4.18, 6.98, 9.76], [-1.11, 7.54, 9.85], [0.1, 9.98, 9.83], [-1.27, 3.62, 10.1], [2.94, 9.98, 10.06], [-1.14, 2.06, 10.53], [-3.95, 6.64, 11.31], [-2.57, 7.35, 11.81], [1.41, 13.82, 11.78], [0.22, 16.19, 12.03], [1.46, 9.67, 12.07], [-0.9, 1.91, 12.11], [1.96, 11.62, 13.2], [1.58, 13.18, 13.27], [-1.22, 7.08, 13.95], [-2.62, 5.11, 14.08], [0.22, 13.41, 14.15], [2.73, 9.04, 14.24], [0.14, 9.48, 14.31], [-1.26, 2.7, 14.44], [1.37, 8.81, 15.13], [-4.44, 7.25, 15.19], [-1.64, 6.43, 16.25], [1.49, 14.06, 16.31], [2.77, 11.84, 16.44], [1.54, 9.43, 16.62], [0.18, 11.76, 16.7], [1.55, 10.97, 17.12], [-1.36, 6.52, 17.84], [0.01, 14.47, 18.26], [-1.35, 8.06, 18.34], [-2.58, 5.65, 18.52], [-1.31, 3.43, 18.65], [1.83, 11.06, 18.71], [-0.79, 1.5, 19.77], [-1.18, 8.68, 19.84], [1.44, 14.79, 20.52], [0.05, 16.76, 20.65], [-2.54, 8.45, 20.72], [-0.03, 4.08, 20.81], [2.8, 12.38, 20.88], [1.41, 10.42, 21.01], [-1.39, 4.3, 21.7], [-1.78, 5.86, 21.71], [-4.22, 7.03, 22.79], [-1.3, 7.76, 22.86], [0.03, 9.94, 22.98], [-1.31, 3.71, 23.2], [2.86, 10.03, 23.31], [-1.24, 2.17, 23.75], [-4.15, 6.95, 24.38], [-2.76, 7.57, 24.9], [0.7, 14.23, 24.83], [0.12, 16.68, 25.03], [1.31, 9.7, 25.19], [-0.83, 2.01, 25.29], [1.72, 11.8, 25.33], [1.32, 13.18, 25.99], [-1.46, 6.89, 26.83], [-2.91, 5.31, 26.6], [0.05, 13.12, 27.0], [-1.24, 12.59, 52.87], [1.05, 12.19, 52.63], [0.26, 14.29, 50.81], [-1.34, 12.64, 49.06], [0.95, 12.25, 48.41], [-1.27, 12.61, 46.67], [1.03, 12.21, 46.04], [0.23, 14.31, 44.27], [-1.35, 12.65, 42.5], [0.95, 12.25, 41.87], [-1.27, 12.61, 40.13], [1.03, 12.21, 39.51], [0.23, 14.31, 37.74], [-1.35, 12.65, 35.96], [0.95, 12.25, 35.34], [-1.79, 12.74, 33.58], [0.5, 12.35, 32.97], [-0.3, 14.47, 31.22], [-1.9, 12.8, 29.6], [0.37, 12.48, 28.91], [1.86, 10.09, 52.87], [4.15, 9.7, 52.63], [3.36, 11.79, 50.81], [1.76, 10.14, 49.06], [4.05, 9.75, 48.41], [1.82, 10.11, 46.67], [4.13, 9.71, 46.04], [3.33, 11.81, 44.27], [1.75, 10.15, 42.5], [4.05, 9.75, 41.87], [1.82, 10.11, 40.13], [4.13, 9.71, 39.51], [3.33, 11.81, 37.74], [1.75, 10.15, 35.96], [4.05, 9.75, 35.34], [1.32, 10.26, 33.57], [3.65, 9.86, 32.97], [2.78, 11.95, 31.18], [1.24, 10.33, 29.27], [3.52, 9.89, 29.12], [-2.02, 8.84, 52.87], [0.27, 8.45, 52.63], [-0.51, 10.54, 50.81], [-2.11, 8.9, 49.06], [0.17, 8.5, 48.41], [-2.05, 8.86, 46.67], [0.26, 8.46, 46.04], [-0.55, 10.56, 44.27], [-2.13, 8.9, 42.5], [0.17, 8.5, 41.87], [-2.05, 8.86, 40.13], [0.26, 8.46, 39.51], [-0.55, 10.56, 37.74], [-2.13, 8.9, 35.96], [0.17, 8.5, 35.34], [-2.55, 9.0, 33.58], [-0.23, 8.61, 32.99], [-1.06, 10.7, 31.18], [-2.63, 9.06, 29.2], [-0.32, 8.69, 29.18], [1.08, 6.34, 52.87], [3.37, 5.95, 52.63], [2.59, 8.04, 50.81], [0.99, 6.4, 49.06], [3.27, 6.01, 48.41], [1.05, 6.36, 46.67], [3.35, 5.96, 46.04], [2.55, 8.06, 44.27], [0.97, 6.4, 42.5], [3.27, 6.01, 41.87], [1.05, 6.36, 40.13], [3.35, 5.96, 39.51], [2.55, 8.06, 37.74], [0.97, 6.4, 35.96], [3.27, 6.01, 35.34], [0.52, 6.51, 33.59], [2.84, 6.11, 32.99], [2.06, 8.23, 31.24], [0.43, 6.6, 29.6], [2.65, 6.12, 29.14], [-2.79, 5.09, 52.87], [-0.5, 4.7, 52.63], [-1.29, 6.79, 50.81], [-2.89, 5.15, 49.06], [-0.6, 4.76, 48.41], [-2.82, 5.11, 46.67], [-0.52, 4.71, 46.04], [-1.32, 6.81, 44.27], [-2.9, 5.16, 42.5], [-0.6, 4.76, 41.87], [-2.82, 5.11, 40.13], [-0.52, 4.71, 39.51], [-1.32, 6.81, 37.74], [-2.9, 5.16, 35.96], [-0.6, 4.76, 35.34], [2.06, 13.99, 33.58], [-1.07, 4.85, 32.99], [-1.85, 6.97, 31.25], [2.05, 14.07, 29.52], [-1.01, 4.83, 29.04], [0.31, 2.59, 52.87], [-2.83, 10.94, 52.63], [1.81, 4.29, 50.81], [0.21, 2.65, 49.06], [-2.93, 11.0, 48.41], [0.27, 2.61, 46.67], [-2.84, 10.96, 46.04], [1.78, 4.31, 44.27], [0.2, 2.66, 42.5], [-2.93, 11.0, 41.87], [0.27, 2.61, 40.13], [-2.84, 10.96, 39.51], [1.78, 4.31, 37.74], [0.2, 2.66, 35.96], [-2.93, 11.0, 35.34], [-0.24, 2.75, 33.59], [-3.35, 11.08, 32.98], [1.24, 4.43, 31.29], [-0.32, 2.76, 29.55], [-3.47, 11.21, 28.84], [-0.47, 16.34, 52.87], [-3.6, 7.2, 52.63], [-4.39, 9.29, 50.81], [-0.56, 16.39, 49.06], [-3.7, 7.25, 48.41], [-0.5, 16.35, 46.67], [-3.62, 7.21, 46.04], [-4.42, 9.31, 44.27], [-0.58, 16.4, 42.5], [-3.7, 7.25, 41.87], [-0.5, 16.35, 40.13], [-3.62, 7.21, 39.51], [-4.42, 9.31, 37.74], [-0.58, 16.4, 35.96], [-3.7, 7.25, 35.34], [4.41, 7.76, 33.57], [-4.14, 7.35, 33.01], [-4.9, 9.44, 31.2], [4.35, 7.78, 29.25], [-4.2, 7.39, 29.15]], "relaxed_positions_A": [[0.54, 3.92, 8.24], [-1.93, 12.0, 7.61], [-3.74, 10.9, 8.15], [-1.02, 12.96, 8.56], [-1.37, 14.52, 8.59], [1.25, 6.98, 9.76], [4.32, 7.54, 9.85], [0.1, 1.23, 9.83], [-1.27, 12.36, 10.1], [-2.48, 9.98, 10.06], [-1.14, 10.81, 10.53], [1.47, 6.64, 11.31], [2.85, 7.35, 11.81], [1.41, 5.08, 11.78], [0.22, 7.45, 12.03], [-3.96, 9.67, 12.07], [-0.9, 10.66, 12.11], [-3.46, 11.62, 13.2], [1.58, 4.43, 13.27], [4.2, 7.08, 13.95], [2.81, 5.11, 14.08], [0.22, 4.67, 14.15], [-2.7, 9.04, 14.24], [0.14, 0.74, 14.31], [-1.26, 11.45, 14.44], [-4.05, 8.81, 15.13], [0.98, 7.25, 15.19], [3.78, 6.43, 16.25], [1.49, 5.32, 16.31], [-2.65, 11.84, 16.44], [-3.88, 9.43, 16.62], [0.18, 3.02, 16.7], [-3.88, 10.97, 17.12], [-1.36, 15.27, 17.84], [0.01, 5.73, 18.26], [4.07, 8.06, 18.34], [2.84, 5.65, 18.52], [-1.31, 12.17, 18.65], [-3.59, 11.06, 18.71], [-0.79, 10.25, 19.77], [4.24, 8.68, 19.84], [1.44, 6.04, 20.52], [0.05, 8.01, 20.65], [2.88, 8.45, 20.72], [-0.03, 12.82, 20.81], [-2.62, 12.38, 20.88], [-4.01, 10.42, 21.01], [-1.38, 13.03, 21.72], [-1.74, 14.6, 21.84], [0.95, 6.55, 22.83], [4.19, 7.9, 22.84], [-0.0, 1.39, 22.96], [-1.19, 12.36, 23.21], [-2.62, 10.11, 23.2], [-1.22, 10.8, 23.69], [1.32, 6.45, 24.4], [2.76, 7.18, 24.73], [1.28, 4.91, 24.96], [0.18, 7.41, 25.12], [-4.05, 10.08, 25.24], [-1.01, 10.47, 25.25], [1.64, 3.03, 26.83], [1.18, 4.57, 26.59], [-1.12, 15.01, 26.52], [2.26, 5.64, 27.2], [-0.31, 4.94, 27.1], [0.54, 12.67, 8.24], [-1.93, 3.25, 7.61], [1.68, 10.9, 8.15], [-1.02, 4.22, 8.56], [-1.37, 5.78, 8.59], [-4.18, 6.98, 9.76], [-1.11, 7.54, 9.85], [0.1, 9.98, 9.83], [-1.27, 3.62, 10.1], [2.94, 9.98, 10.06], [-1.14, 2.06, 10.53], [-3.95, 6.64, 11.31], [-2.57, 7.35, 11.81], [1.41, 13.82, 11.78], [0.22, 16.19, 12.03], [1.46, 9.67, 12.07], [-0.9, 1.91, 12.11], [1.96, 11.62, 13.2], [1.58, 13.18, 13.27], [-1.22, 7.08, 13.95], [-2.62, 5.11, 14.08], [0.22, 13.41, 14.15], [2.73, 9.04, 14.24], [0.14, 9.48, 14.31], [-1.26, 2.7, 14.44], [1.37, 8.81, 15.13], [-4.44, 7.25, 15.19], [-1.64, 6.43, 16.25], [1.49, 14.06, 16.31], [2.77, 11.84, 16.44], [1.54, 9.43, 16.62], [0.18, 11.76, 16.7], [1.55, 10.97, 17.12], [-1.36, 6.52, 17.84], [0.01, 14.47, 18.26], [-1.35, 8.06, 18.34], [-2.58, 5.65, 18.52], [-1.31, 3.43, 18.65], [1.83, 11.06, 18.71], [-0.79, 1.5, 19.77], [-1.18, 8.68, 19.84], [1.44, 14.79, 20.52], [0.05, 16.76, 20.65], [-2.54, 8.45, 20.72], [-0.03, 4.08, 20.81], [2.8, 12.38, 20.88], [1.41, 10.42, 21.01], [-1.39, 4.3, 21.7], [-1.79, 5.86, 21.73], [-4.27, 6.99, 22.8], [-1.29, 7.78, 22.85], [0.02, 9.97, 22.98], [-1.3, 3.71, 23.21], [2.85, 10.06, 23.32], [-1.23, 2.17, 23.75], [-4.14, 6.89, 24.39], [-2.72, 7.5, 24.87], [0.78, 14.14, 24.83], [0.14, 16.61, 25.07], [1.31, 9.75, 25.19], [-0.81, 1.99, 25.28], [1.91, 11.81, 25.56], [1.35, 13.18, 26.1], [-1.44, 6.9, 26.84], [-3.07, 5.47, 26.8], [0.01, 13.06, 27.01], [-1.38, 12.6, 52.91], [0.91, 12.21, 52.68], [0.12, 14.3, 50.86], [-1.48, 12.65, 49.1], [0.81, 12.26, 48.46], [-1.42, 12.62, 46.71], [0.89, 12.22, 46.09], [0.09, 14.32, 44.32], [-1.49, 12.66, 42.55], [0.81, 12.26, 41.92], [-1.42, 12.62, 40.18], [0.89, 12.22, 39.55], [0.09, 14.32, 37.78], [-1.49, 12.66, 36.01], [0.81, 12.26, 35.38], [-1.82, 12.72, 33.66], [0.47, 12.33, 33.03], [-0.33, 14.42, 31.26], [-1.92, 12.78, 29.61], [0.34, 12.45, 28.94], [1.72, 10.1, 52.91], [4.01, 9.71, 52.68], [3.22, 11.8, 50.86], [1.62, 10.16, 49.1], [3.91, 9.76, 48.46], [1.68, 10.12, 46.71], [3.99, 9.72, 46.09], [3.19, 11.82, 44.32], [1.61, 10.16, 42.55], [3.91, 9.76, 41.92], [1.68, 10.12, 40.18], [3.99, 9.72, 39.55], [3.19, 11.82, 37.78], [1.61, 10.16, 36.01], [3.91, 9.76, 35.38], [1.3, 10.24, 33.64], [3.61, 9.84, 33.03], [2.78, 11.94, 31.25], [1.23, 10.32, 29.34], [3.51, 9.89, 29.11], [-2.16, 8.85, 52.91], [0.13, 8.46, 52.68], [-0.65, 10.55, 50.86], [-2.25, 8.91, 49.1], [0.03, 8.52, 48.46], [-2.19, 8.87, 46.71], [0.11, 8.47, 46.09], [-0.69, 10.57, 44.32], [-2.27, 8.92, 42.55], [0.03, 8.52, 41.92], [-2.19, 8.87, 40.18], [0.11, 8.47, 39.55], [-0.69, 10.57, 37.78], [-2.27, 8.92, 36.01], [0.03, 8.52, 35.38], [-2.58, 8.98, 33.63], [-0.27, 8.6, 33.03], [-1.08, 10.7, 31.23], [-2.64, 9.05, 29.25], [-0.32, 8.68, 29.2], [0.94, 6.35, 52.91], [3.23, 5.96, 52.68], [2.45, 8.05, 50.86], [0.85, 6.41, 49.1], [3.13, 6.02, 48.46], [0.91, 6.37, 46.71], [3.21, 5.97, 46.09], [2.41, 8.07, 44.32], [0.83, 6.42, 42.55], [3.13, 6.02, 41.92], [0.91, 6.37, 40.18], [3.21, 5.97, 39.55], [2.41, 8.07, 37.78], [0.83, 6.42, 36.01], [3.13, 6.02, 35.38], [0.5, 6.49, 33.66], [2.81, 6.09, 33.05], [2.03, 8.2, 31.29], [0.4, 6.57, 29.62], [2.62, 6.11, 29.12], [-2.93, 5.1, 52.91], [-0.64, 4.71, 52.68], [-1.43, 6.8, 50.86], [-3.03, 5.16, 49.1], [-0.74, 4.77, 48.46], [-2.97, 5.12, 46.71], [-0.66, 4.72, 46.09], [-1.46, 6.82, 44.32], [-3.04, 5.17, 42.55], [-0.74, 4.77, 41.92], [-2.97, 5.12, 40.18], [-0.66, 4.72, 39.55], [-1.46, 6.82, 37.78], [-3.04, 5.17, 36.01], [-0.74, 4.77, 35.38], [2.04, 13.98, 33.66], [-1.09, 4.83, 33.05], [-1.87, 6.93, 31.3], [2.01, 14.03, 29.59], [-1.05, 4.82, 29.06], [0.17, 2.6, 52.91], [-2.97, 10.96, 52.68], [1.67, 4.3, 50.86], [0.07, 2.66, 49.1], [-3.07, 11.01, 48.46], [0.13, 2.62, 46.71], [-2.99, 10.97, 46.09], [1.64, 4.32, 44.32], [0.06, 2.67, 42.55], [-3.07, 11.01, 41.92], [0.13, 2.62, 40.18], [-2.99, 10.97, 39.55], [1.64, 4.32, 37.78], [0.06, 2.67, 36.01], [-3.07, 11.01, 35.38], [-0.26, 2.72, 33.65], [-3.38, 11.06, 33.03], [1.23, 4.42, 31.32], [-0.33, 2.75, 29.55], [-3.48, 11.2, 28.85], [-0.61, 16.35, 52.91], [-3.74, 7.21, 52.68], [-4.53, 9.3, 50.86], [-0.7, 16.4, 49.1], [-3.84, 7.27, 48.46], [-0.64, 16.36, 46.71], [-3.76, 7.22, 46.09], [-4.56, 9.32, 44.32], [-0.72, 16.41, 42.55], [-3.84, 7.27, 41.92], [-0.64, 16.36, 40.18], [-3.76, 7.22, 39.55], [-4.56, 9.32, 37.78], [-0.72, 16.41, 36.01], [-3.84, 7.27, 35.38], [4.39, 7.74, 33.63], [-4.17, 7.34, 33.04], [-4.93, 9.44, 31.23], [4.32, 7.77, 29.31], [-4.22, 7.36, 29.13]], "largest_force_eV_per_A": 0.049}, "notes_on_the_results": {"warnings": ["Alone, the slab of La₂Si₂O₇ has rearranged, moving an atom of La by 2.4 Å. Its bare levels are that slab's, and the work is measured against it."]}, "run_times": ["structure search with the learned potential PET-MAD and D3 (272 atoms): 805 s on 16 vCPUs (AMD EPYC).", "r²SCAN+rVV10 potentials and edges of a bulk crystal in our DFT code, 2 runs (5 to 44 atoms): 8 to 11 s each on 16 vCPUs (AMD EPYC).", "HSE06 band edges of a bulk crystal in our DFT code (44 atoms): 19 s on 60 vCPUs (AMD EPYC).", "HSE06 band edges of a bulk crystal in our DFT code (5 atoms): 13 s on 16 vCPUs (Intel Xeon).", "r²SCAN+rVV10 relaxation of a slab in our DFT code, 5 runs (132 to 272 atoms): 138 to 2,879 s each on 16 vCPUs (Intel Xeon).", "r²SCAN+rVV10 single point of a slab in our DFT code, 5 runs (132 to 272 atoms): 70 to 719 s each on 16 vCPUs (Intel Xeon)."]}